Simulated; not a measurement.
{"property": "segregation of a dopant, solute or vacancy to a planar fault", "host": "Ti", "host_structure": "hcp", "fault": "top of the slip by 1/3[-1 2 -1 0] on (1 0 -1 0)", "guest": "Os on a site of Ti", "series": ["Guests on sites of Ti at the top of the slip by 1/3[-1 2 -1 0] on (1 0 -1 0) in hcp Ti"], "definition": "A segregation energy is that of the cell with the guest at a site, less that with it at the reference, 11.1 Å from the fault's middle. A negative one means that the fault binds the guest. The crystal has slipped by 0.35 of the vector, where its energy is highest, so a negative one lowers the barrier to slip.", "method": "r²SCAN, with plane waves and PAW, in a fixed periodic cell of 144 sites, in which the faults lie 23 Å apart and the guest 11.0 Å from its images. The learned potential PET-MAD, which knows no charge, relaxed 15 starts, with the guest or its neighbours pushed off each site. r²SCAN relaxed every atom, from each ideal site and from a form off it, keeping each start's symmetry, with each atomic plane's centre held sideways. The plane waves faded out smoothly about a cutoff of 540 eV, with Gaussian smearing of 0.2 eV, and energies are taken to zero width. It was relaxed on 3×3×1 k-points, and its energy is on 6×6×2. The DFT code's search for lower electronic states ran on each final structure, on the coarser mesh, and included magnetic ones. PBEsol and RPBE repeated the main sites as single points on r²SCAN's structures, at 330 and 330 eV. The structures were scaled by 0.989 for PBEsol and 1.011 for RPBE, which brings the pure host to that functional's own volume. There is no spin–orbit coupling, and no vibration or temperature. Neighbours are listed out to 3.51 Å, or to 1.22 times the nearest one's distance if that is more. As the guest left the centre of a far site, it was also pushed that way at each site where it had stayed at the centre, and the opposite way to its move at every site, and relaxed again.", "known_errors": "These segregation energies haven't been checked against measurements. Wider or longer cells, or denser k-meshes, moved the energies of ten substitutional solutes in nonmagnetic elemental metals by 0.005 eV (5%) on average, and at most by 0.02. Larger cells weren't tried in compounds. A search with three times the starts and no symmetry changed one of 13 cases drawn at random, none of them an interstitial, by over 0.01 eV. That was Ni in TiN, by 0.06, which can leave its site in several directions. A metal's expansion is an estimate, corrected by the finer mesh's stress and a guessed stiffness, and can differ by 0.05 Å from its relaxed structure's.", "doubts": ["Some of these results are doubtful; see the notes after them."], "segregation_energy_on_the_site_nearest_the_fault's_middle_eV": {"PBEsol": -0.404, "RPBE": -0.332}, "lowest_site_near_the_fault": {"height_ang": -1.85, "segregation_energy_eV": {"PBEsol": -0.586, "RPBE": -0.586}}, "sites": [{"height_ang": -0.81, "segregation_energy_eV": {"PBEsol": -0.404, "RPBE": -0.332}, "r2SCAN": {"without_the_guest": {"neighbours_ang": "1 Ti at 2.703, 6 Ti at 2.935, 2 Ti at 2.994, 2 Ti at 3.014, 2 Ti at 3.416", "moment_muB": -0.44}, "neighbours_ang": "1 Ti at 2.474, 1 Ti at 2.742, 2 Ti at 2.781, 1 Ti at 2.813, 1 Ti at 2.897, 2 Ti at 2.924, 2 Ti at 2.991, 1 Ti at 3.136, 3 Ti at 3.487", "move_off_the_site_ang": 0.16, "moment_muB": -0.0}}, {"height_ang": -1.85, "segregation_energy_eV": {"PBEsol": -0.586, "RPBE": -0.586}, "r2SCAN": {"without_the_guest": {"neighbours_ang": "1 Ti at 2.703, 2 Ti at 2.801, 2 Ti at 2.898, 6 Ti at 2.935", "moment_muB": 0.41}, "neighbours_ang": "1 Ti at 2.509, 1 Ti at 2.631, 1 Ti at 2.658, 2 Ti at 2.682, 2 Ti at 2.723, 1 Ti at 3.062, 2 Ti at 3.207, 1 Ti at 3.295, 1 Ti at 3.408", "move_off_the_site_ang": 0.47, "moment_muB": 0.01}}, {"height_ang": -3.42, "r2SCAN": {"without_the_guest": {"neighbours_ang": "2 Ti at 2.801, 4 Ti at 2.898, 2 Ti at 2.936, 2 Ti at 2.957, 2 Ti at 2.994", "moment_muB": 0.0}, "neighbours_ang": "1 Ti at 2.553, 1 Ti at 2.558, 2 Ti at 2.714, 2 Ti at 2.725, 1 Ti at 2.992, 2 Ti at 3.066, 1 Ti at 3.095, 1 Ti at 3.157, 1 Ti at 3.400", "move_off_the_site_ang": 0.55, "moment_muB": 0.03}}, {"height_ang": -9.42, "r2SCAN": {"without_the_guest": {"neighbours_ang": "2 Ti at 2.866, 4 Ti at 2.879, 6 Ti at 2.936", "moment_muB": -0.01}, "neighbours_ang": "2 Ti at 2.574, 4 Ti at 2.711, 2 Ti at 3.031, 2 Ti at 3.119, 2 Ti at 3.170", "move_off_the_site_ang": 0.46, "moment_muB": 0.0}}, {"height_ang": 11.1, "role": "the reference", "stands_at_eV": 0.0, "r2SCAN": {"without_the_guest": {"neighbours_ang": "2 Ti at 2.866, 4 Ti at 2.876, 4 Ti at 2.936, 2 Ti at 2.943", "moment_muB": -0.0}, "neighbours_ang": "2 Ti at 2.567, 4 Ti at 2.708, 2 Ti at 3.034, 2 Ti at 3.127, 2 Ti at 3.205", "move_off_the_site_ang": 0.49, "moment_muB": -0.0}}], "clean_fault_r2SCAN": {"energy_mJ_per_m2": 294, "expansion_along_the_normal_ang": 0.18, "volume_for_each_site_ang3": 17.45}, "perfect_crystal_r2SCAN": {"space_group": "P6_3/mmc (194)", "unstrained_cell_to_which_the_indices_refer": {"a_ang": 2.936, "b_ang": 2.936, "c_ang": 4.639, "alpha": 90.0, "beta": 90.0, "gamma": 120.0}, "bulk_modulus_at_fixed_shape_and_sites_GPa": 117}, "structures_r2SCAN": {"about": "The atoms are those nearest the guest, in Å from it, with z along the fault's normal.", "cell_ang": [[5.872, -9.278, 0.0], [5.872, 9.278, 0.0], [0.44, 0.0, 23.067]], "at_a_height_of_-0.81_ang": ["Os 0.000 0.000 0.000", "Ti 0.636 0.000 2.391", "Ti -2.742 0.000 -0.033", "Ti -0.932 2.234 1.369", "Ti -0.932 -2.234 1.369", "Ti 2.813 0.000 -0.037", "Ti -1.279 0.000 -2.599", "Ti 1.461 2.272 -1.118", "Ti 1.461 -2.272 -1.118", "Ti -1.298 2.398 -1.229", "Ti -1.298 -2.398 -1.229", "Ti 1.525 0.000 -2.741", "Ti 2.074 2.325 1.564", "Ti 2.074 -2.325 1.564", "Ti -2.362 0.000 2.566", "Ti 3.551 0.000 2.555", "Ti 0.097 2.341 -3.703", "Ti 0.097 -2.341 -3.703", "Ti 0.150 4.674 -0.123", "Ti 0.150 -4.674 -0.123", "Ti 0.530 2.291 4.094", "Ti 0.530 -2.291 4.094", "Ti -3.883 -2.322 1.482", "Ti -3.883 2.322 1.482", "Ti -4.213 -2.309 -1.162", "Ti -4.213 2.309 -1.162", "Ti -4.273 0.000 -2.683", "Ti -0.910 0.000 5.032", "Ti -2.804 -2.306 -3.659", "Ti -2.804 2.306 -3.659"], "at_the_reference": ["Os 0.000 0.000 0.000", "Ti 1.489 0.000 2.090", "Ti -1.487 0.000 2.092", "Ti -1.454 -2.264 0.303", "Ti -1.454 2.264 0.303", "Ti 1.458 -2.264 0.301", "Ti 1.458 2.264 0.301", "Ti -2.986 0.000 -0.524", "Ti 2.990 0.000 -0.524", "Ti 0.001 -2.300 -2.118", "Ti 0.001 2.300 -2.118", "Ti -1.456 0.000 -2.855", "Ti 1.459 0.000 -2.854", "Ti 0.002 -2.292 2.893", "Ti 0.002 2.292 2.893", "Ti -2.980 -2.354 -2.190", "Ti -2.980 2.354 -2.190", "Ti 2.984 -2.354 -2.190", "Ti 2.984 2.354 -2.190", "Ti 0.002 0.000 4.598", "Ti 0.002 4.601 -0.511", "Ti 0.002 -4.601 -0.511", "Ti -2.951 -2.328 2.904", "Ti -2.951 2.328 2.904", "Ti 2.954 -2.328 2.903", "Ti 2.954 2.328 2.903", "Ti -4.403 0.000 2.037", "Ti 4.408 0.000 2.036", "Ti 1.461 4.612 2.040", "Ti -1.457 -4.612 2.040"]}, "notes_on_the_results": {"doubts": ["The guest lies 0.49 Å off its site at the reference, and not every direction was tried at each site. ", "r²SCAN gave the host's atoms moments of up to 0.68 μB, though it isn't a magnet, and magnetised the fault even without a guest. It tends to overstate metals' magnetism."]}, "run_times": ["r²SCAN relaxation of the perfect crystal, in the DFT code (2 atoms): 17 s on 8 vCPUs (AMD EPYC).", "r²SCAN single points of the perfect crystal, in the DFT code (18 atoms): 259 s on 8 vCPUs (AMD EPYC).", "r²SCAN relaxations and single points along a slip, in the DFT code, 2 runs (18 atoms): 1,032 to 3,156 s each on 16 vCPUs (AMD EPYC).", "a search of a guest's sites and forms on the learned potential PET-MAD (144 atoms): 54 s on 16 vCPUs (AMD EPYC).", "r²SCAN runs of the wide cell without a guest, in the DFT code, 2 runs (144 atoms): 203 to 595 s each on 16 vCPUs (AMD EPYC, Intel Xeon 6975P-C).", "r²SCAN relaxation and single point of a guest at one site, in the DFT code, 2 runs (144 atoms): 7,847 to 11,379 s each on 32 vCPUs (AMD EPYC, Intel Xeon).", "r²SCAN relaxation and single point of a guest at one site, in the DFT code, 13 runs (144 atoms): 418 to 714 s each on one H100.", "PBEsol search for the perfect crystal's volume, in the DFT code (2 atoms): 5 s on 8 vCPUs (AMD EPYC).", "PBEsol single points on r²SCAN's structures, in the DFT code, 3 runs (144 atoms): 807 to 1,237 s each on 16 vCPUs (AMD EPYC, AMD EPYC 9755).", "RPBE search for the perfect crystal's volume, in the DFT code (2 atoms): 7 s on 8 vCPUs (AMD EPYC).", "RPBE single points on r²SCAN's structures, in the DFT code, 3 runs (144 atoms): 1,033 to 1,803 s each on 16 vCPUs (AMD EPYC, AMD EPYC 9755)."]}